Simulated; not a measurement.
{"series": "Adsorption of the compounds MF3 on Ru(0001), with a quarter layer of O in hcp hollows (2×2)", "what_changes": "the central atom M", "about": "These values are gathered from the members' own records, and the series may have further members that aren't given here. A pair of members is compared in the methods that have both. The methods disagree on it if two put it in opposite orders, each by more than any stated margin, and it's otherwise too close to tell if one is within that margin. Signs are counted likewise. A percentage is null where the mean size is within the margin. Agreement between methods doesn't show that they're right.", "quantities": [{"quantity": "adsorption energy, in eV", "methods_and_checks": ["Plane-wave PAW DFT, with one adsorbate in a periodic slab's cell. A learned potential proposed the poses, r²SCAN+rVV10 relaxed the best, and the other functionals took its lowest structure, which they relaxed again on metals and left as it was elsewhere, so another form may be lower in them. Each value is for the lowest structure found in which the adsorbate stays whole, counted from the clean slab and the free adsorbate, and is negative for binding. A member that reacted in every start, or in effect in its lowest structure, is missing. Reactions weren't searched for and no barrier was calculated, so a member with no remark on a lower product may be only metastable too. Members can also differ in their cell, as each one's coverage shows, and unlike surfaces in their slab's thickness and in how fully they're ended."], "members": [{"member": "BF3", "note": "1.0 per nm²; B bonded to the surface's O at 1.54 Å; its class is unchecked against measurements", "r²SCAN+rVV10": -0.76, "rev-vdW-DF2": -0.47, "vdW-DF2": -0.34}, {"member": "NF3", "note": "1.0 per nm²; N bonded to the surface's Ru at 2.19 Å; the search also met a lower product of a reaction, at -5.64 eV in r²SCAN+rVV10; its class is unchecked against measurements", "r²SCAN+rVV10": -0.71, "rev-vdW-DF2": -0.52}, {"member": "ClF3", "note": "1.0 per nm²; F bonded to the surface's Ru at 2.05 Å, with 1 Cl–F bond much stretched; the search also met a lower product of a reaction, at -9.67 eV in r²SCAN+rVV10; its class is unchecked against measurements; its own record has a doubt", "r²SCAN+rVV10": -1.16}], "agreement": {"margin": 0.05, "all methods": {"on_each_member's_sign": {"agree": 2, "disagree": 0}, "on_each_pair's_order": {"agree": 0, "disagree": 0, "too_close_to_tell": 1}}, "rev-vdW-DF2 against r²SCAN+rVV10": {"on_each_member's_sign": {"agree": 2, "disagree": 0}, "on_each_pair's_order": {"agree": 0, "disagree": 0, "too_close_to_tell": 1}, "mean_difference": 0.24, "mean_absolute_difference_as_percent_of_the_mean_size": 32.7, "mean_absolute_difference_in_changes_between_members_as_percent_of_their_mean_size": 200.0}}}]}